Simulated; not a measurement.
{"formula": "Sn2SiS4", "space_group": "P2_1/c", "property": "effective masses", "method": {"name": "r²SCAN+rVV10 without spin–orbit coupling or phonons, as the bare bands' conductivity masses, averaged over each edge's carriers at 300 K", "program": "The DFT code and BoltzTraP2 26.3.1", "known_error": "In our tests against HSE06 with spin–orbit coupling, r²SCAN's mean masses were 8% off for the electrons of 12 semiconductors and 13% off for the holes of nine, which were mostly too light."}, "notes": ["A carrier's mass is the harmonic mean over directions.", "The distance to the next band is the least at one k-point, among the states within 0.1 eV of the edge.", "Spin–orbit coupling on its heavy atoms can change the masses markedly.", "Coordinates of k are in the reciprocal axes of the conventional cell.", "The remaining notes are on the crystal's structure and ground state.", "A crystal with this formula and space group has been made, but this one began from another, predicted structure, and needn't have the same arrangement of atoms.", "The gap in r²SCAN+rVV10 is typically 20 to 30% too narrow, by our tests."], "structure": {"cell": {"a": 8.564, "b": 6.791, "c": 12.802, "beta": 108.9}, "sites": [["Sn", "4e", 0.0582, 0.1588, 0.3745], ["Sn", "4e", 0.4268, 0.6741, 0.1251], ["Si", "4e", 0.2177, 0.2237, 0.6576], ["S", "4e", 0.0416, 0.7198, 0.9281], ["S", "4e", 0.2812, 0.0185, 0.2552], ["S", "4e", 0.2857, 0.5235, 0.2627], ["S", "4e", 0.3498, 0.1984, 0.5421]], "relaxed_in": "r²SCAN+rVV10", "starting_structure": "a guess, made by putting other elements into another crystal's structure, and relaxing or resizing it with learned potentials"}, "values": {"electron_mass_mₑ": 0.52, "electron_masses_by_direction_mₑ": {"at 20° from the normal to the bc plane": 0.26, "along b": 0.56, "at 20° from c": 4.5}, "electron_density_of_states_mass_mₑ": 1.3, "effective_density_of_conduction_states_at_300_K_per_cm3": 3.5e+19, "conduction_bottom_at": "near k = (0.28, 0, −0.52)", "distance_to_the_next_conduction_band_eV": 0.13, "hole_mass_mₑ": 1.9, "hole_masses_by_direction_mₑ": {"at 20° from c": 1.1, "at 20° from the normal to the bc plane": 2.9, "along b": 3.7}, "hole_density_of_states_mass_mₑ": 3.2, "effective_density_of_valence_states_at_300_K_per_cm3": 1.5e+20, "valence_top_at": "Γ", "distance_to_the_next_valence_band_eV": 0.03}, "ground_state": {"method": "r²SCAN+rVV10", "program": "dft", "energy_above_hull_meV_per_atom": 4, "magnetic_order": "none"}, "run_times": {"this_property": ["r²SCAN+rVV10 single point with band energies, 7 runs (28 atoms, 12 k-points): from 8 s (bands at 2 k-points) to 57 s (bands at 320 k-points) on 16 vCPUs (AMD EPYC), summing to 3.8 min.", "BoltzTraP2, band interpolation and Boltzmann transport (28 atoms, 7 bands, 690 irreducible k-points): 11 s on 4 vCPUs (Intel Xeon).", "Together these used 62 vCPU-minutes."]}}